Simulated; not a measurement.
{"formula": "Fr2RbZnF6", "space_group": "Fm-3m", "property": "plasma frequency and Fermi velocity", "method": {"name": "r²SCAN", "program": "The DFT code and BoltzTraP2 26.3.1", "known_error": "In our tests on 28 metals, its plasma frequencies missed the measured ones by 13% in the median and were mostly too high, most of all in the magnets Fe and FeSn, at 1.7 and 2.6 times the measured."}, "notes": ["BoltzTraP2 interpolated the bands from 45 irreducible k-points. The sums over the Fermi surface are at 300 K, without spin–orbit coupling. The plasma frequency is Drude's, unscreened. All electrons are taken to have one mean free path λ, which isn't calculated. Correlations that make electrons heavier are left out.", "These are the figures of the magnetic order that is given, and can change much with that order.", "The remaining notes are on the crystal's structure and ground state.", "Nearly all the compounds of Fr from which the hull is built are copies of like elements' compounds, so a missing competing phase is likelier than usual.", "Without a U, r²SCAN can turn an insulating oxide or halide with moments into a metal.", "r²SCAN can give a metal moments that are too large, or that the real one lacks, and can choose the wrong order."], "caution": "The crystal's structure or ground state is in some doubt; see the notes after the results.", "structure": {"cell": {"a": 9.256}, "sites": [["Fr", "8c", 0.25, 0.25, 0.25], ["Rb", "4a", 0, 0, 0], ["Zn", "4b", 0.5, 0.5, 0.5], ["F", "24e", 0.2894, 0, 0]], "relaxed_in": "r²SCAN", "starting_structure": "a guess, made by putting other elements into another crystal's structure, with its cell estimated from like compounds, by learned potentials and a fit to DFT's volumes"}, "values": {"plasma_frequency_eV": 1.03, "rms_fermi_velocity_1e5_m_per_s": 1.05, "resistivity_times_mean_free_path_1e-16_ohm_m2": 50.1, "spin_polarisation_of_current_percent": -100}, "ground_state": {"method": "r²SCAN", "program": "dft", "energy_above_hull_meV_per_atom": 0, "magnetic_order": "ferromagnetic", "kind_of_order_is_decided_in_this_method": false}, "notes_on_the_results": {"notes": ["The mean plasma frequency is 0.00 eV for the majority spin and 1.03 eV for the minority spin, which add in squares. In these sums the two spins have 0.00 and 0.73 states per eV and atom. With one relaxation time, the current's spin polarisation is 100%, in favour of the minority spin.", "The remaining notes are on the crystal's structure and ground state.", "The magnetic order is undecided, since the lowest states are too close to rank with confidence.", "The Zn ions lie on a symmetry axis and, by a rough count from the net moment, may have their d level partly filled. Uniform strains that split it led to no clearly lower state, but no run started from a Jahn–Teller distortion that alternates from ion to ion. So r²SCAN could have missed a gap that needs such a distortion, or an order of the orbitals or charges."]}, "run_times": {"this_property": ["r²SCAN single point with band energies (10 atoms, 432 k-points, bands at 20 k-points, spin-polarised): 23 s on 4 vCPUs (AMD EPYC).", "r²SCAN single point with band energies, 2 runs (10 atoms, 432 k-points, spin-polarised): 16 s (bands at 45 k-points) and 41 s (bands at 320 k-points) on 16 vCPUs (Intel Xeon).", "BoltzTraP2, band interpolation and Boltzmann transport, 2 runs (10 atoms, 2 bands): 2 s (20 irreducible k-points) and 2 s (45 irreducible k-points) on 4 vCPUs (AMD EPYC).", "Together these used 17 vCPU-minutes."]}}